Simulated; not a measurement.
{"formula": "Ca2Nb2O7", "space_group": "Cmc2_1", "property": "surface energy and band edges", "of": {"face": "(1 0 0)", "termination": "Ca2Nb2O7, with Ca2Nb2O7 at 1.94 Å beneath it as cut"}, "method": {"name": "r²SCAN on a slab", "program": "dft"}, "notes": ["The slab is bare and stoichiometric. A learned potential (PET-OMat) chose its cut and starting positions, from which r²SCAN relaxed it, with its middle held.", "The remaining notes are on the crystal's structure and ground state.", "In a wide-gap oxide of Ti, V, Nb, Ta, Mo or W, the gap in r²SCAN is typically 0 to 15% below the measured edge of absorption, by our tests."], "caution": "Some of these results are doubtful; see the notes after them.", "structure": {"cell": {"a": 3.879, "b": 26.363, "c": 5.594}, "sites": [["Ca", "4a", 0, 0.0505, 0], ["Ca", "4a", 0, 0.2127, 0.4448], ["Nb", "4a", 0, 0.3388, 0.4875], ["Nb", "4a", 0, 0.4415, 0.0109], ["O", "4a", 0, 0.0452, 0.5534], ["O", "4a", 0, 0.1485, 0.0271], ["O", "4a", 0, 0.2829, 0.6988], ["O", "4a", 0, 0.3007, 0.2139], ["O", "4a", 0, 0.3839, 0.8358], ["O", "4a", 0, 0.4111, 0.339], ["O", "4a", 0, 0.4858, 0.735]], "relaxed_in": "r²SCAN", "starting_structure": "a guess, made by putting other elements into another crystal's structure, and relaxing or resizing it with learned potentials", "slab": {"atoms": 198, "thickness_A": 17.5, "surface_cell": {"a": 5.59, "b": 26.36, "gamma": 90.0}}}, "values": {"surface_energy_J_per_m2": null, "ionisation_energy_eV": null, "electron_affinity_eV": null}, "ground_state": {"method": "r²SCAN", "program": "dft", "energy_above_hull_meV_per_atom": 22, "magnetic_order": "none"}, "notes_on_the_results": {"notes": ["More than 3.5 Å below the face, neighbouring atoms move 0.5 Å against each other as the slab relaxes, so it may no longer be a piece of this crystal. So its figures are unreliable, and none is given as a value.", "The cut breaks 10.8 Ca–O (2.36 to 2.53 Å) and 5.4 Nb–O (1.98 to 1.99 Å) bonds per nm², besides 8.1 Ca–O (2.98 to 3.26 Å) contacts, for the two new faces together.", "The remaining notes are on the crystal's structure and ground state.", "The crystal lies 22 meV per atom above another structure of this formula, in space group Pna2_1."], "on_the_method": {"known_error": "None applies, since it gives no value."}}, "run_times": {"this_property": ["The learned potential PET-OMat, first guess at the structure, which DFT may not use (22 atoms): 11 s on 4 vCPUs (AMD EPYC).", "The learned potential PET-OMat, screening and relaxations of candidate slabs, 4 runs: from 10 s (at most 128 atoms) to 11 min (at most 128 atoms, 13 faces) on 16 vCPUs (AMD EPYC), summing to 17 min.", "r²SCAN relaxation in a fixed cell, 8 runs (cell with vacuum): from 12 s (44 atoms, 15 k-points, 6 steps) to 4.5 min (198 atoms, 3 k-points, 9 steps) on 16 vCPUs, summing to 9.9 min.", "r²SCAN single point, 5 runs (22 atoms): from 24 s (12 k-points, cell with vacuum) to 61 s (24 k-points, cell with vacuum) on 4 vCPUs (Intel Xeon), summing to 3.0 min.", "r²SCAN single point, 9 runs (cell with vacuum): from 8 s (66 atoms, 3 k-points) to 3.1 min (198 atoms, 4 k-points) on 16 vCPUs, summing to 8.9 min.", "r²SCAN single point with band energies, 4 runs (cell with vacuum): from 59 s (44 atoms, 24 k-points, bands at 33 k-points) to 3.7 min (198 atoms, 4 k-points, bands at 13 k-points) on 16 vCPUs, summing to 7.9 min.", "r²SCAN single point with band energies (22 atoms, 36 k-points, bands at 1 k-point): 24 s on 4 vCPUs (Intel Xeon).", "HSE06 single point with band energies (22 atoms, 36 k-points, bands at 3 k-points): 63 s on 16 vCPUs (Intel Xeon).", "HSE06 single point, 3 runs (cell with vacuum): from 22 s (22 atoms, 12 k-points) to 3.1 min (66 atoms, 3 k-points) on 16 vCPUs (Intel Xeon), summing to 6.0 min.", "Together these used 14 vCPU-hours.", "These runs were for 4 cuts of its faces together."]}}